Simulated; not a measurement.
{"film": "amorphous In–Ga–Zn oxide (In:Ga:Zn = 1:1:2)", "defect": "an added O₂ molecule", "series": "O₂ molecules in amorphous In–Ga–Zn oxide (In:Ga:Zn = 1:1:2), from site to site", "method": "Plane-wave PAW DFT in our DFT code, at the one k-point (¼, ¼, ¼) and at the film's own fixed lattice. r²SCAN found the structures, with the middle of a smooth cutoff at 330 eV in the searches and then at 540 eV. HSE06, DD-PBE0 and HISS are single points at those structures, at 510 eV. DD-PBE0 has 1/ε∞ = 0.28 of exact exchange, by the film's calculated ε∞, and HISS is a double range-separated hybrid. An even number of electrons was relaxed without spin, and then tested for a lower magnetic state in r²SCAN, but not in the hybrids. \"HSE06, relaxed\" is no single point, but has each structure converged again in HSE06. At each charge DFT relaxed starting structures about the site. Where a first round of those gave a form of the wanted sort, with an even number of electrons, a learned potential proposed more. The lowest form of that sort was taken, which needn't be the lowest in the cell. Where hops were searched, it then settled, step by step, into any lower minimum that it reaches with its charge kept, either over less than 0.2 eV or, if that minimum is no hop away, by a way no higher than its lowest hop. The film wasn't annealed about it. The two added O stay bonded: as a molecule at 0, a superoxide at −1 and a peroxide at −2. Unlike other even forms, the molecule was relaxed with spin, as a triplet, and has to keep at least 1.4 of its spin of 2 on its own atoms. Two separate added O may lie lower, and so may the charge −4, as two oxide ions. The first starts lay within about 3.5 Å of the chosen O, and were followed wherever they relaxed to. No dispersion correction was added, which would lower a molecule's energy in the film. Its turning and rattling are treated as harmonic vibrations, which is crude in a wide void. A hop moves the defect by over 1.5 Å, or changes which anions are bonded to each other. It keeps its charge all the way, and in r²SCAN has a barrier back of at least 0.15 eV. Ways on which the charge leaves for a band weren't aimed at, and don't count. A hop may only cross the void that it's in, and leaving that can take several times as much, so the lowest doesn't show how mobile it is. It starts beside its cell's widest void, so the barriers to leaving that are probably higher than those between narrower places. Only the triplet's moves to other voids were aimed at, and at most sites only to those in which the molecule has at least 1.6 of its spin. That shuts out narrow voids, and any where it shares its spin with the film's O. A way counts if it keeps 1.4 at every minimum, though it may have less at a saddle. Splitting, or bonding to the film's O as a singlet, may be easier. A hop's barrier is r²SCAN's highest saddle over the start, with no zero-point energy or correction for images. Where it has several, those within 0.1 eV of that one were tested too, and some lower ones, as where its prefactor is large. Its rate adds the waiting time over any of them that lengthens the wait by a quarter or more in some method. An untested one may still be the slowest. A rate is along that one way, and counts no time in any minimum but the start. A hop's end may fall further. A single hop may be undone, so these aren't the activation energies of diffusion. Climbing-image nudged elastic bands (NEBs) ran towards the likeliest neighbouring minima. A saddle was sought at each hump, and any that converged was relaxed down both sides, until saddles, or NEBs with no hump, joined the two ends, or a few rounds had run. The lowest hops found are given, with each sort of end in turn. Rates are from harmonic transition-state theory with quantum modes and no thermal expansion, times Skodje and Truhlar's tunnelling factor for a parabolic barrier. A prefactor is one saddle's rate divided by exp(−barrier/kT), so it includes the zero-point energy, which the barrier leaves out. Every method's rate has r²SCAN's prefactor, in which any other mode within 15 cm⁻¹ of zero counts as 15. The modes are the whole cell's, at the lower cutoff. Structures and charges are r²SCAN's. A way that was still unjoined after a few rounds of NEBs was dropped, unless those put it under every joined hop, in which case more were run. In, Ga and Zn count as bonded to O, F or N within 2.65, 2.35 and 2.5 Å, and to Cl within 0.35 more. Two anions are bonded within 2.1 Å, or 2.3 with Cl. A metal's count of O leaves out an added O₂. Its bond to O is broken or made if it passes that length by 0.15 Å on both sides.", "film's_making": "The film is modelled by 8 cubic, periodic and stoichiometric cells of 162 atoms, with no surface and no hydrogen of their own. A learned potential cooled each from a melt, at 30 K/ps from 1,900 to 700 K, at no pressure. Most compositions were cooled more slowly, but those like this one then tend to crystallise. r²SCAN relaxed the cells to zero pressure, though a cube keeps a shear stress of about 1 GPa, and aged them: it put a vacancy (neutral, and +2) or a proton at each O, or a hydride beside each metal atom, relaxed, undid that and relaxed again, and kept any form that was over 0.04 eV lower with no O–O or metal–metal bond. A wider search can still find lower ones. A sputtered or ALD film isn't made so, and its structure may differ.", "known_errors": "At 14 sites of seven such defects in two compositions, r²SCAN's search was repeated with about twice the starts and paths. Two, of F and Cl in an O's place, found lower starts and hadn't ended. Of the others' 14 lowest barriers, eight stayed within 0.05 eV, and six fell, by 3 to 23%, so a lower hop is often missed. Converged again in cells four times as large, in r²SCAN at the lower cutoff, 13 barriers moved by 0.06 eV (root mean square; 4% of their mean), and one of them by about 20%. Another, which moves 26 atoms, didn't converge there. At the same structures, 94 r²SCAN barriers, none of them O₂'s, differed in VASP by 0.05 eV (root mean square; 4% of their mean), and the oxide ion's by 9%. Against the RPA at the same structures, 131 barriers of F, Cl, N₂ and the oxide ion differed by 8% in r²SCAN, 4% in HSE06, 5% in DD-PBE0 and 14% in HISS (root mean squares, over their mean of 1.3 eV). These defects' prefactors weren't tested, and nor was the harmonic approximation.", "lab_check": "We know of no measured barrier or rate that is surely this defect's, so these values are unchecked.", "cell": {"atoms": "In18 Ga18 Zn36 O90", "side_Å": 12.83, "film's_density_g/cm³": 5.67}, "site": "cell 5, site 123, an O that was chosen beside its cell's widest void", "charges": [{"charge": "0", "start": {"it_is": "a triplet O₂ molecule", "bonds": ["O–O at 1.209 Å"], "its_anions": [{"atom": "O", "its_metals_(and_how_many_O_each_has)": "none", "Bader_charge_e": 0.0, "spin": 0.98}, {"atom": "O", "its_metals_(and_how_many_O_each_has)": "none", "Bader_charge_e": -0.09, "spin": 0.89}]}, "other_charges'_lowest_forms,_with_electrons_at_the_conduction_edge": {"−1": {"away_Å": 3.2, "over_this_start,_with_that_move_but_no_barrier_eV": {"r²SCAN": -0.12, "HSE06": -0.3, "DD-PBE0": -0.71, "HISS": -0.71, "HSE06, relaxed": -0.31}}, "−2": {"away_Å": 2.8, "over_this_start,_with_that_move_but_no_barrier_eV": {"r²SCAN": -0.29, "HSE06": -0.7, "DD-PBE0": -1.53, "HISS": -1.53, "HSE06, relaxed": -0.74}}}, "search": "12 relaxations at neighbouring places, 3 NEBs and 2 saddles, some of which may be the same", "hops": [{"hop": "O₂ moves to another place", "its_move_Å": 4.3, "saddles_on_the_way": 2, "film's_change": {"furthest_move": "O by 4.50 Å", "move_over_0.5_Å": "3 O and 1 In", "bonds_broken": "1 In–O"}, "saddle": {"its_unstable_mode_moves_most": "O", "bonds": ["O–O at 1.243 Å"], "its_anions": [{"atom": "O", "its_metals_(and_how_many_O_each_has)": "In at 2.54 Å (5 O)", "Bader_charge_e": -0.07, "spin": 0.88}, {"atom": "O", "its_metals_(and_how_many_O_each_has)": "In at 2.49 Å (5 O)", "Bader_charge_e": -0.18, "spin": 0.78}], "moving_O's_metals": "In at 2.54 Å (5 O)", "atoms_within_3.5_Å_of_the_moving_O_xyz": "O 0.00 0.00 0.00; O -1.00 -0.53 -0.51; O 0.69 1.54 -1.80; In -1.52 1.76 1.00; O 0.29 -2.37 0.95; O -0.65 0.48 2.58; Zn -1.00 -1.57 2.13; O 0.37 -1.72 -2.25; In -0.57 0.34 -2.80; O 0.31 2.72 1.02; Ga 0.83 -2.78 -0.77; O -3.07 0.96 -0.22; Zn 0.64 3.18 -0.81", "imaginary_wavenumber_cm⁻¹": 102}, "end": {"it_is": "a triplet O₂ molecule", "bonds": ["O–O at 1.229 Å"], "its_anions": [{"atom": "O", "its_metals_(and_how_many_O_each_has)": "Zn at 2.38 Å (4 O)", "Bader_charge_e": -0.15, "spin": 0.8}, {"atom": "O", "its_metals_(and_how_many_O_each_has)": "Zn at 2.36 Å (4 O)", "Bader_charge_e": -0.12, "spin": 0.84}]}, "end_over_the_start_eV": {"r²SCAN": 1.6, "HSE06": 1.98, "DD-PBE0": 2.04, "HISS": 2.32}, "barrier_eV": {"r²SCAN": 1.75, "HSE06": 2.05, "DD-PBE0": 2.1, "HISS": 2.33, "HSE06, relaxed": 2.02}, "barrier's_range_across_methods": {"eV": 0.58, "percent_of_their_mean": 28}, "zero-point_change_eV": -0.04, "other_saddles_that_slow_it": [{"over_r²SCAN's_highest_eV": {"r²SCAN": -0.07, "HSE06": -0.03, "DD-PBE0": -0.02, "HISS": 0.01}, "imaginary_wavenumber_cm⁻¹": 80, "zero-point_change_eV": -0.05, "prefactor_THz": {"100 °C": 2.2, "250 °C": 1.5, "400 °C": 1.3}}], "rates": {"100 °C": {"prefactor_THz": 0.96, "log10_of_the_rate_per_second": {"r²SCAN": -11.6, "HSE06": -15.8, "DD-PBE0": -16.4, "HISS": -19.6, "HSE06, relaxed": -15.4}, "range_in_decades": 8.0}, "250 °C": {"prefactor_THz": 0.71, "log10_of_the_rate_per_second": {"r²SCAN": -5.0, "HSE06": -8.0, "DD-PBE0": -8.5, "HISS": -10.8, "HSE06, relaxed": -7.7}, "range_in_decades": 5.7}, "400 °C": {"prefactor_THz": 0.61, "log10_of_the_rate_per_second": {"r²SCAN": -1.3, "HSE06": -3.7, "DD-PBE0": -4.0, "HISS": -5.8, "HSE06, relaxed": -3.5}, "range_in_decades": 4.5}}, "notes": ["At the end, relaxing in HSE06 led to another structure, with a move of 1.7 Å, so that has no value.", "In HISS there is little or no barrier back, so the end wouldn't last.", "Its rates count the other saddle given too, while the barrier and the prefactor beside them are those of r²SCAN's highest alone. A height over it is from single points at both saddles, as the search left them, with spin. Relaxed HSE06 takes HSE06's."]}], "notes": ["In r²SCAN, HSE06, DD-PBE0, HISS and relaxed HSE06, another charge's lowest form lies under the top of every hop that was found, so it may sooner change its charge in a film that has free electrons. Doing so in place may take more."]}], "note_on_the_runs": "A run of rough relaxations has up to four, with the time of all and the steps of the longest.", "run_times": ["rough r²SCAN relaxations of a search, in our DFT code, 3 runs (164 atoms): 952 to 2,901 s each on 8 vCPUs (AMD EPYC, Intel Xeon).", "rough r²SCAN bands, with their saddles and descents, in our DFT code, 3 runs (164 atoms): 1,400 to 1,667 s each on 8 vCPUs (AMD EPYC, Intel Xeon).", "r²SCAN saddle search and single point, in our DFT code (164 atoms): 472 s on 16 vCPUs (AMD EPYC).", "single points in HSE06, DD-PBE0, HISS, with the search for lower states, in our DFT code, 2 runs (164 atoms): 143 to 196 s each on one H100.", "HSE06 saddle search and single point, in our DFT code (164 atoms): 112 s on one H100.", "r²SCAN relaxation and single point, in our DFT code (164 atoms): 278 s on 16 vCPUs (AMD EPYC).", "HSE06 relaxation and single point, in our DFT code (164 atoms): 73 s on one H100.", "the whole cell's rough r²SCAN force constants, by finite differences, in our DFT code, 3 runs (164 atoms): 294 to 332 s each on one H100.", "single points in r²SCAN, HSE06, DD-PBE0, HISS, with the search for lower states, in our DFT code, 4 runs (164 atoms): 181 to 220 s each on one H100."]}